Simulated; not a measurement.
{"formula": "Mg4Pt4Si3", "space_group": "C2/c", "property": "orbital make-up of the electronic states", "method": {"name": "r²SCAN, with Löwdin's projections of the states", "program": "our DFT code", "known_error": "In our tests on 61 crystals, our DFT code and VASP agreed within 0.05 eV on a centre and 1 point on a share nine times in ten, but another choice of orbitals often changes a share by 10 to 60% of itself, and typically moves a centre by 0.1 eV, or by 0.3 for an early metal's d and 0.7 for a metal's p."}, "notes": ["Our DFT code projects the states on free atoms' orbitals, made orthogonal by Löwdin's method, and our own script averages over energy, so counts and shares are approximate.", "A shell's centre is the mean energy of the middle 80% of its filled states, over all its element's atoms, and its marks are the means around their 10% and 90% points. Its count includes its share of the bonds, so a formally empty shell has one too.", "Energies are from the Fermi level, and states are counted down to −12 eV, or −17 for Si 3p. A shell may have gaps between its marks, so its centre is a mean and needn't be a level. Weight in a distant band can pull a mark far out, and the centre too.", "Densities of states are of both spins, and are converged to about 5%, except beside narrow peaks and in dips. Those at the Fermi level are averaged over about 0.1 eV, so beside a steep edge they take in its tail.", "These states are calculated without spin–orbit coupling, which would split Pt 5d."], "caution": "Some of these results are doubtful; see the notes after them.", "structure": {"cell": {"a": 19.954, "b": 5.312, "c": 7.392, "beta": 109.28}, "sites": [["Mg", "8f", 0.0678, 0.1396, 0.1737], ["Mg", "8f", 0.1702, 0.3777, 0.908], ["Pt", "8f", 0.0615, 0.3443, 0.526], ["Pt", "8f", 0.2186, 0.1473, 0.3083], ["Si", "4e", 0, 0.6069, 0.25], ["Si", "8f", 0.1678, 0.1343, 0.558]], "relaxed_in": "r²SCAN", "starting_structure": "a guess, made by putting other elements into another crystal's structure, and relaxing or resizing it with learned potentials"}, "values": {"filled_shells": {"Pt 5d": {"electrons_per_atom": 9.2, "centre_eV": -4.38, "lower_mark_eV": -6.4, "upper_mark_eV": -2.6}, "Si 3p": {"electrons_per_atom": 3.4, "centre_eV": -4.32, "lower_mark_eV": -7.1, "upper_mark_eV": -0.9}}, "states_at_the_fermi_level_per_eV_per_atom": 0.18, "mean_states_per_eV_per_atom_in_ranges_from_the_fermi_level": {"−1.5 to 0 eV": 0.3, "−0.3 to 0 eV": 0.21, "0 to 0.3 eV": 0.22, "0 to 1.5 eV": 0.25}, "shares_at_the_fermi_level_percent": {"Si 3p": 33, "Pt 5d": 23, "the rest": 44}, "states_at_the_fermi_level_per_eV_per_atom_of_its_element": {"Pt 5d": 0.11, "Si 3p": 0.22}}, "ground_state": {"method": "r²SCAN", "program": "our DFT code", "energy_above_hull_meV_per_atom": 0, "magnetic_order": "none"}, "notes_on_the_results": {"notes": ["Within 1.5 eV of the Fermi level the density of states, per eV and atom and averaged over about 0.1 eV, is highest (0.38) at −1.05 eV. Within 1.5 eV of the Fermi level it is lowest (0.18) at the Fermi level.", "The rest of the states lies in shells that aren't named, such as most elements' outer s, or in no orbital, as between the atoms. At the Fermi level it is so large that the named shells are a poor description. Most metals' empty p shells aren't projected on, so their neighbours' counts and shares take in part of that weight."]}, "run_times": {"this_property": ["Our DFT code, r²SCAN single point with density of states (22 atoms, 245 k-points, 1,690-point k-mesh for the density of states): 2.7 min on 16 vCPUs (AMD EPYC)."]}}